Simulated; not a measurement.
{"formula": "Ra2LuReO6", "space_group": "Fm-3m", "property": "plasma frequency and Fermi velocity", "method": {"name": "r²SCAN", "program": "The DFT code and BoltzTraP2 26.3.1", "known_error": "In our tests on 28 metals, its plasma frequencies missed the measured ones by 13% in the median and were mostly too high, most of all in the magnets Fe and FeSn, at 1.7 and 2.6 times the measured."}, "notes": ["BoltzTraP2 interpolated the bands from 8464 irreducible k-points. The sums over the Fermi surface are at 300 K, without spin–orbit coupling, averaged over magnetic domains. The plasma frequency is Drude's, unscreened. All electrons are taken to have one mean free path λ, which isn't calculated. Correlations that make electrons heavier are left out.", "These are the figures of the magnetic order that is given, and can change much with that order.", "The remaining notes are on the crystal's structure and ground state.", "Nearly all the compounds of Ra from which the hull is built are copies of like elements' compounds, so a missing competing phase is likelier than usual.", "Without a U, r²SCAN can turn an insulating oxide or halide with moments into a metal.", "The magnetic orders were compared without spin–orbit coupling, which is strong on Re, and can change which is lowest.", "r²SCAN can give a metal moments that are too large, or that the real one lacks, and can choose the wrong order."], "caution": "The crystal's structure or ground state is in some doubt; see the notes after the results.", "values": {"plasma_frequency_eV": 1.33, "rms_fermi_velocity_1e5_m_per_s": 1.39, "resistivity_times_mean_free_path_1e-16_ohm_m2": 52.0}, "structure": {"cell": {"a": 8.401}, "sites": [["Ra", "8c", 0.25, 0.25, 0.25], ["Lu", "4a", 0, 0, 0], ["Re", "4b", 0.5, 0.5, 0.5], ["O", "24e", 0.2639, 0, 0]], "relaxed_in": "r²SCAN", "starting_structure": "a guess, made by putting other elements into another crystal's structure, with its cell estimated from like compounds, by learned potentials and a fit to DFT's volumes"}, "ground_state": {"method": "r²SCAN", "program": "dft", "energy_above_hull_meV_per_atom": 0, "magnetic_order": "antiferromagnetic", "kind_of_order_is_decided_in_this_method": false}, "notes_on_the_results": {"notes": ["On their own k-mesh, these sums have 0.52 states per eV and atom at the Fermi level.", "The remaining notes are on the crystal's structure and ground state.", "The magnetic order is undecided, since the lowest states are too close to rank with confidence.", "The Re ions lie on a symmetry axis and, by a rough count from the net moment, may have their d level partly filled. Uniform strains that split it led to no clearly lower state, but no run started from a Jahn–Teller distortion that alternates from ion to ion. So r²SCAN could have missed a gap that needs such a distortion, or an order of the orbitals or charges.", "In its magnetic order, a distortion strains the crystal by up to 0.8% and shifts atoms by up to 0.02 Å, which is averaged out in the structure that is given.", "Spin–orbit coupling takes the ground state's density of states at the Fermi level from 0.43 to 0.34 per eV per atom."]}, "run_times": {"this_property": ["r²SCAN single point with band energies, 35 runs (20 atoms, 294 k-points, spin-polarised): from 66 s (bands at 39 k-points) to 11 min (bands at 521 k-points) on 16 vCPUs (Intel Xeon), summing to 3.1 h.", "BoltzTraP2, band interpolation and Boltzmann transport, 6 runs (20 atoms, 8 bands): from 2 s (39 irreducible k-points) to 78 s (3,128 irreducible k-points) on 4 vCPUs, summing to 99 s.", "BoltzTraP2, band interpolation and Boltzmann transport (20 atoms, 8 bands, 8,464 irreducible k-points): 5.8 min on 32 vCPUs (Intel Xeon).", "Together these used 53 vCPU-hours."]}}